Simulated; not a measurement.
{"material": "Cmcm TiSi₂(021) on Pnma SrCaGe(100)", "family": "metals on semiconductors and insulators", "design": {"substrate": "SrCaGe", "film": "TiSi2 Cmcm", "fit": 1}, "method": "One abrupt interface between two stoichiometric slabs in vacuum, at 0 K, with the film strained to the substrate. Indices are on the axes of each space group's standard setting. Each crystal was relaxed beforehand in r²SCAN+rVV10 in VASP. The learned potential PET-MAD ranked its faces and endings, and with D3 chose the arrangement, and but for magnetic metals and some other magnets set the film's thinning and inner displacements and each slab's far face, which DFT holds as they are. r²SCAN+rVV10 in our DFT code (PAW, 480 eV, dipole correction) relaxed up to 6 Å on each side of the interface, and the same atoms of each slab alone, for up to three pairs of endings. The values are those of the pair with the highest work of separation less the cost of its two cuts, which is the potential's less what the bare slabs gain in DFT. Band edges are those of the unstrained bulk crystals in HSE06, plus any spin–orbit shift from r²SCAN in VASP, lined up by the atoms' potentials in each slab's middle, and followed to the interface along any field there.", "check_against_measurements": {"summary": "The barriers were compared with published measurements on 249 pairs, whatever face was measured and with a pair's two barriers related by its measured gap, and were 0.45 eV off for electrons and 0.53 for holes (root mean square), with the largest misses on wide gaps. Their differences between two substrates under one metal beat predicting none, though for electrons only narrowly without the gaps of over 5 eV, but those between two metals on one substrate didn't: they were 0.44 eV off against 0.38, though 70% of those measured at 0.2 eV or more had the right sign. The works were compared with those of 62 pairs, mostly from liquid drops on ceramics or glass and then raised by 28% (the median by which the solid metals' calculated surface energies exceed their liquids' measured surface tensions), and were 0.76 J/m² too high on average, most of all on nitrides, SiC and diamond, and their differences were worse than predicting none (1.04 against 0.54 J/m²). The dipole is unchecked. Where two metals' barriers were calculated to differ by 0.65 eV or more, the measured difference was typically a third of that, so a ranking of metals is the calculation's, and may not hold in real contacts. The 25 electron barriers that were calculated at 0.6 eV or less, with 1.5 eV or more for holes, were 0.5 eV too low on average. About a fifth of the library was added after this comparison: most of its magnets, ordered alloys and semimetals, every crystal of over 24 atoms, and those with Pr, Nd or a noble gas. Eleven electron barriers with those metals, seven of them Cr's, were then 0.77 eV off, or 0.43 without Cr on BN, which was 2.2 eV too low. Three more were stopped unfinished.", "properties": {"electron barrier": {"bar": "missed, with an error in a change of substrate of 0.63 eV, against a bar of 0.40 and 1.31 for predicting no change", "least_change_taken_as_resolved": "0.65 eV"}, "hole barrier": {"bar": "missed, with an error in a change of substrate of 0.80 eV, against a bar of 0.40 and 1.71 for predicting no change", "least_change_taken_as_resolved": "0.8 eV"}}, "failed": {"a barrier's change between two metals on one substrate": "an error of 0.44 eV, against a bar of 0.40 and 0.38 for predicting no change", "work of separation": "an error in a change of 1.04 J/m², against a bar of 0.45 and 0.54 for predicting no change"}}, "known_limit": "Against measurements of liquid metals on crystals with a gap, this method's works of separation did worse than predicting no change. They are those of ideal, clean faces, and can be many times the measured ones, above all on diamond, SiC and nitrides.", "warnings": ["Nothing tests how far the two crystals would react in time, or whether this interface could be grown. Other faces, endings or oxygen contents can give very different values."], "caution": "Some of these results are doubtful; see the notes after them.", "substrate": {"formula": "SrCaGe", "space_group": "Pnma", "lattice_lengths_A": [8.089, 4.923, 9.116], "face": "(100)", "cells_in_the_ending": 1, "outer_planes_before_relaxing": "Sr, Ca at 1.0 Å, Ge₂ at 1.8 Å, Ca at 2.7 Å", "on_the_relaxed_bare_face": "each element's outermost atom lies at a depth of 0.0 Å for Sr, 0.6 Å for Ca and 1.3 Å for Ge", "hse06_gap_eV": 0.86, "r2scan_rvv10_gap_without_spin_orbit_coupling_eV": 0.73, "spin_orbit_coupling_included": true, "bare_ionisation_energy_eV": 2.44, "bare_electron_affinity_eV": 1.59}, "film": {"formula": "TiSi2", "space_group": "Cmcm", "lattice_lengths_A": [3.522, 13.501, 3.563], "face": "(021)", "cells_in_the_ending": 1, "outer_planes_before_relaxing": "Si, Si at 0.4 Å, Ti₂ at 1.2 Å, Si at 1.9 Å", "on_the_relaxed_bare_face": "each element's outermost atom lies at a depth of 0.0 Å for Si and 1.1 Å for Ti", "note": "The lattice lengths are the unstrained crystal's, and the bare levels the strained film's.", "bare_work_function_eV": 4.92}, "fit": "5 cells of TiSi₂(021) on 3 of SrCaGe(100), with [31-2] along [001], in 134.6 Å² and 228 atoms; the film is strained by +3.3% and −3.0% in the plane and +0.4% along its normal", "values": {"electron_barrier_eV": 0.72, "hole_barrier_eV": 0.14, "work_of_separation_J_per_m2": 1.21, "shortest_distance_across_A": 2.33, "interface_dipole_eV": 2.61}, "standard_errors": {"electron_barrier_eV": 0.2, "hole_barrier_eV": 0.2, "interface_dipole_eV": 0.2}, "definitions": {"electron_barrier_eV": "The substrate's conduction edge less the Fermi level.", "hole_barrier_eV": "The Fermi level less the substrate's valence edge.", "work_of_separation_J_per_m2": "The energy to part the interface into two relaxed slabs, with the film still strained.", "shortest_distance_across_A": "The shortest distance between an atom of the substrate and one of the film.", "interface_dipole_eV": "How far joining raises the film's levels against the substrate's, from where a common vacuum level puts them.", "standard_errors": "Rough allowances for tied endings, a field in a slab, charge in r²SCAN's bands or a semimetal's gap on the k-mesh. They aren't statistical, and leave out the method's own error."}, "search": ["the learned potential PET-MAD, with D3's dispersion, relaxed 32 placings, and has a work of separation of 1.40 J/m² for this one", "SrCaGe ends, before relaxing and in one cell of its face, in Sr, Ca at 1.0 Å, Ge₂ at 1.8 Å, Ca at 2.7 Å", "TiSi₂ ends, before relaxing and in one cell of its face, in Si, Si at 0.4 Å, Ti₂ at 1.2 Å, Si at 1.9 Å"], "other_endings": [], "bonding": "shortest distance across 2.33 Å (Si–Ge, the film's atom first); contacts within 1.17 times their covalent radii and 0.7 Å of both atoms' shortest: Si–Ge 0.7 per nm² at 2.33 Å, Si–Ca 5.9 per nm² at 2.97–3.29 Å, Si–Sr 5.9 per nm² at 3.12–3.41 Å, Ti–Sr 3.0 per nm² at 3.39–3.60 Å, Ti–Ca 3.0 per nm² at 3.44–3.80 Å", "structure": {"cell_A": [[0.0, 9.116, 0.0], [-14.768, 0.0, 0.0], [0.0, 0.0, 50.4]], "symbols": "Sr Ca Ge Ge Ca Sr Sr Ca Ge Ge Ca Sr Sr Ca Ge Ge Ca Sr Sr Ca Ge Ge Ca Sr Sr Ca Ge Ge Ca Sr Sr Ca Ge Ge Ca Sr Sr Ca Ge Ge Ca Sr Sr Ca Ge Ge Ca Sr Sr Ca Ge Ge Ca Sr Sr Ca Ge Ge Ca Sr Sr Ca Ge Ge Ca Sr Sr Ca Ge Ge Ca Sr Sr Ca Ge Ge Ca Sr Sr Ca Ge Ge Ca Sr Sr Ca Ge Ge Ca Sr Sr Ca Ge Ge Ca Sr Sr Ca Ge Ge Ca Sr Sr Ca Ge Ge Ca Sr Si Si Ti Ti Si Si Si Si Ti Ti Si Si Si Si Ti Ti Si Si Si Si Ti Ti Si Si Si Si Ti Ti Si Si Si Si Ti Ti Si Si Si Si Ti Ti Si Si Si Si Ti Ti Si Si Si Si Ti Ti Si Si Si Si Ti Ti Si Si Si Si Ti Ti Si Si Si Si Ti Ti Si Si Si Si Ti Ti Si Si Si Si Ti Ti Si Si Si Si Ti Ti Si Si Si Si Ti Ti Si Si Si Si Ti Ti Si Si Si Si Ti Ti Si Si Si Si Ti Ti Si Si Si Si Ti Ti Si Si", "substrate_atoms": 108, "positions_from_the_learned_potential_A": [[-8.61, 7.44, 6.67], [-8.62, 3.66, 7.31], [-6.15, 5.6, 7.89], [-8.61, 0.96, 8.51], [-6.15, 8.57, 9.07], [-6.15, 2.92, 10.03], [-8.61, 6.22, 10.41], [-8.62, 0.67, 11.49], [-6.15, 8.15, 12.12], [-8.61, 3.59, 12.39], [-6.15, 5.23, 13.08], [-6.15, 1.63, 14.1], [-8.61, 7.48, 14.45], [-8.61, 3.88, 15.47], [-6.15, 5.52, 16.16], [-8.61, 0.97, 16.43], [-6.15, 8.44, 17.12], [-6.15, 2.93, 18.14], [-8.61, 6.19, 18.49], [-8.61, 0.68, 19.51], [-6.15, 8.15, 20.21], [-8.61, 3.59, 20.48], [-6.15, 5.23, 21.17], [-6.15, 1.63, 22.19], [-8.61, 7.48, 22.54], [-8.61, 3.88, 23.56], [-6.15, 5.52, 24.25], [-8.61, 0.97, 24.52], [-6.13, 8.46, 25.11], [-5.96, 2.7, 26.41], [-8.55, 6.11, 26.71], [-8.63, 0.6, 27.6], [-5.98, 8.62, 28.01], [-8.89, 3.53, 28.35], [-6.82, 7.15, 30.32], [-6.64, 2.72, 30.18], [-3.69, 7.44, 6.67], [-3.7, 3.66, 7.31], [-1.23, 5.6, 7.89], [-3.69, 0.96, 8.51], [-1.23, 8.57, 9.07], [-1.23, 2.92, 10.03], [-3.69, 6.22, 10.41], [-3.69, 0.67, 11.49], [-1.23, 8.15, 12.12], [-3.69, 3.59, 12.39], [-1.23, 5.23, 13.08], [-1.23, 1.63, 14.1], [-3.69, 7.48, 14.45], [-3.69, 3.88, 15.47], [-1.23, 5.52, 16.16], [-3.69, 0.97, 16.43], [-1.23, 8.44, 17.12], [-1.23, 2.93, 18.14], [-3.69, 6.19, 18.49], [-3.69, 0.68, 19.51], [-1.23, 8.15, 20.21], [-3.69, 3.59, 20.48], [-1.23, 5.23, 21.17], [-1.23, 1.63, 22.19], [-3.69, 7.48, 22.54], [-3.69, 3.88, 23.56], [-1.23, 5.52, 24.25], [-3.69, 0.97, 24.52], [-1.29, 8.44, 25.22], [-1.35, 2.8, 26.39], [-3.81, 6.39, 26.93], [-3.62, 9.12, 29.74], [-1.25, 8.26, 28.17], [-3.61, 3.56, 28.69], [-1.01, 5.68, 29.64], [-0.66, 1.86, 30.2], [-13.54, 7.44, 6.67], [-13.54, 3.66, 7.31], [-11.08, 5.6, 7.89], [-13.54, 0.96, 8.51], [-11.07, 8.57, 9.07], [-11.07, 2.92, 10.03], [-13.54, 6.22, 10.41], [-13.54, 0.67, 11.49], [-11.08, 8.15, 12.12], [-13.54, 3.59, 12.39], [-11.08, 5.23, 13.08], [-11.08, 1.63, 14.1], [-13.54, 7.48, 14.45], [-13.54, 3.88, 15.47], [-11.08, 5.52, 16.16], [-13.54, 0.97, 16.43], [-11.08, 8.44, 17.12], [-11.08, 2.93, 18.14], [-13.54, 6.19, 18.49], [-13.54, 0.68, 19.51], [-11.08, 8.15, 20.21], [-13.54, 3.59, 20.48], [-11.08, 5.23, 21.17], [-11.08, 1.63, 22.19], [-13.54, 7.48, 22.54], [-13.54, 3.88, 23.56], [-11.08, 5.52, 24.25], [-13.54, 0.97, 24.52], [-11.04, 8.42, 25.18], [-11.14, 2.98, 26.25], [-13.54, 6.14, 26.61], [-13.48, 0.5, 27.54], [-11.02, 7.96, 28.13], [-13.53, 3.53, 28.34], [-11.18, 5.34, 29.7], [-11.01, 1.48, 30.02], [-8.1, 6.39, 43.73], [-5.98, 3.49, 43.4], [-7.55, 8.68, 42.67], [-5.65, 5.95, 42.46], [-4.13, 3.82, 41.85], [-8.21, 6.56, 41.43], [-6.91, 4.74, 40.61], [-8.08, 0.34, 40.22], [-6.62, 7.32, 39.54], [-4.67, 4.55, 39.28], [-9.1, 7.89, 38.66], [-7.3, 5.25, 38.29], [-5.99, 3.43, 37.44], [-7.15, 8.09, 37.09], [-5.67, 5.95, 36.44], [-3.75, 3.19, 36.15], [-8.16, 6.52, 35.53], [-6.35, 3.91, 35.12], [-8.06, 0.28, 34.31], [-6.21, 6.69, 33.87], [-4.67, 4.61, 33.23], [-8.74, 7.29, 33.14], [-7.34, 5.1, 32.39], [-3.7, 2.93, 30.94], [-11.06, 4.57, 43.73], [-8.93, 1.67, 43.4], [-10.5, 6.86, 42.67], [-8.61, 4.12, 42.46], [-7.09, 2.0, 41.85], [-11.16, 4.74, 41.43], [-9.86, 2.92, 40.61], [-11.03, 7.63, 40.22], [-9.57, 5.5, 39.54], [-7.62, 2.73, 39.28], [-12.06, 6.07, 38.66], [-10.26, 3.43, 38.29], [-8.95, 1.61, 37.44], [-10.1, 6.27, 37.1], [-8.62, 4.12, 36.46], [-6.67, 1.37, 36.17], [-11.12, 4.7, 35.57], [-9.38, 2.09, 35.16], [-11.02, 7.63, 34.3], [-9.18, 4.89, 33.96], [-7.77, 2.74, 33.4], [-11.64, 5.51, 33.17], [-10.27, 3.43, 32.38], [-8.15, 0.48, 31.97], [-14.01, 2.74, 43.73], [-11.88, 8.96, 43.4], [-13.46, 5.03, 42.67], [-11.56, 2.3, 42.46], [-10.04, 0.17, 41.85], [-14.12, 2.92, 41.43], [-12.82, 1.1, 40.61], [-13.98, 5.81, 40.22], [-12.53, 3.67, 39.54], [-10.57, 0.91, 39.28], [-0.24, 4.24, 38.66], [-13.21, 1.61, 38.29], [-11.9, 8.9, 37.44], [-13.07, 4.45, 37.1], [-11.59, 2.3, 36.47], [-9.64, 8.65, 36.19], [-14.08, 2.88, 35.53], [-12.32, 0.3, 35.13], [-13.94, 5.81, 34.31], [-12.1, 3.09, 33.96], [-10.63, 0.93, 33.32], [-14.57, 3.71, 33.14], [-13.16, 1.58, 32.43], [-11.12, 7.77, 31.94], [-2.2, 0.92, 43.73], [-0.07, 7.14, 43.4], [-1.64, 3.21, 42.67], [-14.51, 0.48, 42.46], [-13.0, 7.47, 41.85], [-2.3, 1.1, 41.43], [-1.0, 8.39, 40.61], [-2.17, 3.99, 40.22], [-0.71, 1.85, 39.54], [-13.53, 8.2, 39.28], [-3.2, 2.42, 38.66], [-1.39, 8.9, 38.29], [-0.09, 7.08, 37.44], [-1.26, 2.63, 37.09], [-14.55, 0.49, 36.45], [-12.58, 6.84, 36.19], [-2.27, 1.06, 35.51], [-0.49, 7.61, 35.12], [-2.1, 3.93, 34.33], [-0.32, 1.26, 33.87], [-13.57, 8.25, 33.28], [-2.8, 1.87, 33.08], [-1.44, 8.8, 32.35], [-13.92, 5.99, 31.98], [-5.15, 8.21, 43.73], [-3.02, 5.32, 43.4], [-4.6, 1.39, 42.67], [-2.7, 7.77, 42.46], [-1.18, 5.64, 41.85], [-5.26, 8.39, 41.43], [-3.95, 6.56, 40.61], [-5.12, 2.16, 40.22], [-3.67, 0.03, 39.54], [-1.71, 6.38, 39.28], [-6.15, 0.6, 38.66], [-4.35, 7.08, 38.29], [-3.04, 5.25, 37.44], [-4.2, 0.8, 37.08], [-2.72, 7.78, 36.44], [-0.77, 5.02, 36.19], [-5.23, 8.35, 35.51], [-3.43, 5.75, 35.11], [-5.16, 2.19, 34.06], [-3.29, 8.56, 33.89], [-1.74, 6.43, 33.3], [-5.8, 0.01, 33.12], [-4.34, 7.06, 32.32], [-2.11, 4.23, 32.02]], "relaxed_positions_A": [[-8.61, 7.44, 6.67], [-8.62, 3.66, 7.31], [-6.15, 5.6, 7.89], [-8.61, 0.96, 8.51], [-6.15, 8.57, 9.07], [-6.15, 2.92, 10.03], [-8.61, 6.22, 10.41], [-8.62, 0.67, 11.49], [-6.15, 8.15, 12.12], [-8.61, 3.59, 12.39], [-6.15, 5.23, 13.08], [-6.15, 1.63, 14.1], [-8.61, 7.48, 14.45], [-8.61, 3.88, 15.47], [-6.15, 5.52, 16.16], [-8.61, 0.97, 16.43], [-6.15, 8.44, 17.12], [-6.15, 2.93, 18.14], [-8.61, 6.19, 18.49], [-8.61, 0.68, 19.51], [-6.15, 8.15, 20.21], [-8.61, 3.59, 20.48], [-6.15, 5.23, 21.17], [-6.15, 1.63, 22.19], [-8.61, 7.48, 22.54], [-8.61, 3.88, 23.56], [-6.15, 5.52, 24.25], [-8.61, 0.97, 24.52], [-6.16, 8.46, 25.13], [-5.97, 2.76, 26.37], [-8.57, 6.1, 26.66], [-8.61, 0.63, 27.56], [-5.91, 8.77, 28.07], [-8.89, 3.54, 28.37], [-6.85, 7.11, 30.25], [-6.62, 2.63, 30.17], [-3.69, 7.44, 6.67], [-3.7, 3.66, 7.31], [-1.23, 5.6, 7.89], [-3.69, 0.96, 8.51], [-1.23, 8.57, 9.07], [-1.23, 2.92, 10.03], [-3.69, 6.22, 10.41], [-3.69, 0.67, 11.49], [-1.23, 8.15, 12.12], [-3.69, 3.59, 12.39], [-1.23, 5.23, 13.08], [-1.23, 1.63, 14.1], [-3.69, 7.48, 14.45], [-3.69, 3.88, 15.47], [-1.23, 5.52, 16.16], [-3.69, 0.97, 16.43], [-1.23, 8.44, 17.12], [-1.23, 2.93, 18.14], [-3.69, 6.19, 18.49], [-3.69, 0.68, 19.51], [-1.23, 8.15, 20.21], [-3.69, 3.59, 20.48], [-1.23, 5.23, 21.17], [-1.23, 1.63, 22.19], [-3.69, 7.48, 22.54], [-3.69, 3.88, 23.56], [-1.23, 5.52, 24.25], [-3.69, 0.97, 24.52], [-1.26, 8.42, 25.18], [-1.36, 2.79, 26.36], [-3.79, 6.45, 26.88], [-3.57, 8.96, 29.92], [-1.26, 8.32, 28.14], [-3.59, 3.79, 28.79], [-0.97, 5.75, 29.64], [-0.63, 1.86, 30.19], [-13.54, 7.44, 6.67], [-13.54, 3.66, 7.31], [-11.08, 5.6, 7.89], [-13.54, 0.96, 8.51], [-11.07, 8.57, 9.07], [-11.07, 2.92, 10.03], [-13.54, 6.22, 10.41], [-13.54, 0.67, 11.49], [-11.08, 8.15, 12.12], [-13.54, 3.59, 12.39], [-11.08, 5.23, 13.08], [-11.08, 1.63, 14.1], [-13.54, 7.48, 14.45], [-13.54, 3.88, 15.47], [-11.08, 5.52, 16.16], [-13.54, 0.97, 16.43], [-11.08, 8.44, 17.12], [-11.08, 2.93, 18.14], [-13.54, 6.19, 18.49], [-13.54, 0.68, 19.51], [-11.08, 8.15, 20.21], [-13.54, 3.59, 20.48], [-11.08, 5.23, 21.17], [-11.08, 1.63, 22.19], [-13.54, 7.48, 22.54], [-13.54, 3.88, 23.56], [-11.08, 5.52, 24.25], [-13.54, 0.97, 24.52], [-11.04, 8.41, 25.18], [-11.13, 2.99, 26.22], [-13.54, 6.14, 26.59], [-13.48, 0.52, 27.52], [-11.01, 7.97, 28.16], [-13.54, 3.53, 28.34], [-11.17, 5.33, 29.72], [-11.0, 1.49, 30.01], [-8.11, 6.39, 43.77], [-5.99, 3.5, 43.43], [-7.56, 8.68, 42.7], [-5.66, 5.95, 42.5], [-4.14, 3.82, 41.88], [-8.22, 6.57, 41.46], [-6.92, 4.74, 40.65], [-8.09, 0.34, 40.26], [-6.63, 7.32, 39.58], [-4.68, 4.55, 39.32], [-9.11, 7.89, 38.69], [-7.31, 5.25, 38.33], [-6.0, 3.43, 37.48], [-7.14, 8.09, 37.09], [-5.66, 5.94, 36.47], [-3.76, 3.18, 36.15], [-8.16, 6.5, 35.53], [-6.34, 3.9, 35.14], [-8.07, 0.25, 34.31], [-6.2, 6.65, 33.86], [-4.66, 4.56, 33.22], [-8.73, 7.26, 33.13], [-7.32, 5.06, 32.36], [-3.67, 2.84, 30.91], [-11.07, 4.57, 43.77], [-8.94, 1.67, 43.43], [-10.51, 6.86, 42.7], [-8.62, 4.12, 42.5], [-7.1, 2.0, 41.88], [-11.17, 4.74, 41.46], [-9.87, 2.92, 40.65], [-11.04, 7.64, 40.26], [-9.58, 5.5, 39.58], [-7.63, 2.73, 39.32], [-12.07, 6.07, 38.69], [-10.27, 3.43, 38.33], [-8.96, 1.61, 37.48], [-10.1, 6.26, 37.11], [-8.62, 4.11, 36.47], [-6.68, 1.38, 36.16], [-11.12, 4.68, 35.56], [-9.36, 2.07, 35.19], [-11.02, 7.61, 34.27], [-9.17, 4.85, 33.93], [-7.75, 2.7, 33.42], [-11.64, 5.47, 33.17], [-10.24, 3.4, 32.36], [-8.17, 0.48, 31.97], [-14.02, 2.75, 43.77], [-11.89, 8.97, 43.43], [-13.47, 5.03, 42.7], [-11.57, 2.3, 42.5], [-10.05, 0.18, 41.88], [-14.13, 2.92, 41.46], [-12.83, 1.1, 40.65], [-13.99, 5.81, 40.26], [-12.54, 3.67, 39.58], [-10.58, 0.91, 39.32], [-0.25, 4.24, 38.69], [-13.22, 1.61, 38.33], [-11.91, 8.9, 37.48], [-13.07, 4.45, 37.1], [-11.59, 2.3, 36.49], [-9.66, 8.65, 36.19], [-14.08, 2.86, 35.52], [-12.29, 0.27, 35.16], [-13.96, 5.79, 34.28], [-12.09, 3.04, 33.93], [-10.59, 0.9, 33.32], [-14.56, 3.68, 33.13], [-13.15, 1.55, 32.39], [-11.1, 7.77, 31.89], [-2.21, 0.92, 43.77], [-0.08, 7.14, 43.43], [-1.65, 3.21, 42.7], [-14.52, 0.48, 42.5], [-13.01, 7.47, 41.88], [-2.31, 1.1, 41.46], [-1.01, 8.39, 40.65], [-2.18, 3.99, 40.26], [-0.72, 1.85, 39.58], [-13.54, 8.2, 39.32], [-3.21, 2.42, 38.69], [-1.4, 8.9, 38.33], [-0.1, 7.08, 37.48], [-1.25, 2.62, 37.09], [-14.54, 0.48, 36.47], [-12.6, 6.84, 36.18], [-2.28, 1.03, 35.51], [-0.46, 7.58, 35.14], [-2.12, 3.91, 34.31], [-0.29, 1.21, 33.84], [-13.53, 8.22, 33.29], [-2.78, 1.83, 33.07], [-1.4, 8.75, 32.32], [-13.9, 6.02, 31.96], [-5.16, 8.21, 43.77], [-3.03, 5.32, 43.43], [-4.61, 1.39, 42.7], [-2.71, 7.77, 42.5], [-1.19, 5.65, 41.88], [-5.27, 8.39, 41.46], [-3.96, 6.57, 40.65], [-5.13, 2.17, 40.26], [-3.68, 0.03, 39.58], [-1.72, 6.38, 39.32], [-6.16, 0.6, 38.69], [-4.36, 7.08, 38.33], [-3.05, 5.25, 37.48], [-4.2, 0.8, 37.08], [-2.72, 7.77, 36.46], [-0.79, 5.02, 36.18], [-5.23, 8.33, 35.5], [-3.42, 5.72, 35.14], [-5.18, 2.16, 34.09], [-3.28, 8.52, 33.84], [-1.74, 6.39, 33.29], [-5.81, -0.04, 33.11], [-4.34, 6.99, 32.3], [-2.14, 4.22, 31.99]], "largest_force_eV_per_A": 0.044}, "notes_on_the_results": {"warnings": ["The Fermi level has reached r²SCAN's own valence band, whose carriers hold it back, so the barriers are less sure. The edges are read just behind the relaxed atoms.", "The joined cell has rearranged, moving an atom of Ca in SrCaGe by 2.5 Å and an atom of Si in TiSi₂ by 2.1 Å, and another search could end elsewhere.", "The crystals have begun to react or mix, and the values include that. These atoms have lost at least half of their shortest bonds to their own crystal, and are bonded to the other: 2 Ca of SrCaGe (from Ge to Si)."]}, "run_times": ["structure search with the learned potential PET-MAD and D3 (228 atoms): 469 s on 16 vCPUs (AMD EPYC).", "r²SCAN+rVV10 potentials and edges of a bulk crystal in our DFT code (12 atoms): 16 s on 16 vCPUs (AMD EPYC).", "HSE06 band edges of a bulk crystal in our DFT code (12 atoms): 9 s on 16 vCPUs (AMD EPYC).", "r²SCAN+rVV10 relaxation of a slab in our DFT code, 3 runs (108 to 228 atoms): 124 to 875 s each on 16 vCPUs (AMD EPYC).", "r²SCAN+rVV10 single point of a slab in our DFT code (228 atoms): 325 s on 60 vCPUs (Intel Xeon).", "r²SCAN+rVV10 single point of a slab in our DFT code, 2 runs (108 to 120 atoms): 71 to 151 s each on 16 vCPUs (AMD EPYC)."]}